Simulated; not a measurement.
{"formula": "ThNiAl4Si2", "space_group": "P4/mmm", "property": "Bader charges", "method": {"name": "r²SCAN, with Bader's analysis of the density", "program": "our DFT code", "known_error": "In our tests on over 100 crystals, our DFT code's and VASP's mean charges of an element differed by 0.01 e in the median, and by about 0.3 e at most, in perchlorates, where our DFT code's match a calculation with all the electrons."}, "notes": ["A Bader charge is not an oxidation state: in a salt it's usually smaller, and in an alloy it also counts how the atoms share the space.", "Our own script averages the atoms' charges, and gives any maximum of the density on a bond between two like atoms of a non-metal or metalloid to those atoms.", "Electrons between the atoms, as in an electride, count as an atom's unless the density has a maximum there.", "The values leave out spin–orbit coupling."], "structure": {"cell": {"a": 4.053, "c": 8.351}, "sites": [["Th", "1a", 0, 0, 0], ["Ni", "1b", 0, 0, 0.5], ["Al", "4i", 0, 0.5, 0.3417], ["Si", "2h", 0.5, 0.5, 0.1489]], "relaxed_in": "r²SCAN", "starting_structure": "a guess, made by putting other elements into another crystal's structure, and relaxing or resizing it with learned potentials"}, "values": {"mean_charges_e": {"Th": 1.62, "Ni": -3.95, "Al": 1.68, "Si": -2.2}, "mean_basin_volumes_Å3": {"Th": 22.8, "Ni": 30.0, "Al": 8.1, "Si": 26.1}}, "ground_state": {"method": "r²SCAN", "program": "our DFT code", "energy_above_hull_meV_per_atom": 1, "magnetic_order": "none"}, "run_times": {"this_property": ["Our DFT code, r²SCAN single point with Bader charges (8 atoms, 576 k-points): 28 s on 4 vCPUs (Intel Xeon)."]}}